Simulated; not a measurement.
{"property": "how strain changes a point defect's energies", "host": "β-Si3N4", "formula": "Si3N4", "defect": "a vacancy of Si paired with an interstitial O", "symbol": "v_Si–O_i", "method": "Plane-wave PAW DFT, in a supercell of 168 sites with one k-point away from Γ, Gaussian smearing of 0.01 eV and no symmetry, at 0 K and without vibrations, dispersion or spin–orbit coupling. Each charge starts from its own lowest site, structure and spin, which a search of many sites, rebonded shapes and random moves had found in r²SCAN and HSE06, without strain and with an older build. HSE06 relaxed the atoms to 0.005 eV/Å without strain, and to 0.01 at each strain of the series. DD-r²SCAN and r²SCAN each moved the atoms again, without strain. Each method has its own lattice and elastic constants, and its cutoff's middle is 510 eV in HSE06, 570 eV in DD-r²SCAN and 570 eV in r²SCAN. DD-r²SCAN is a dielectric-dependent global hybrid on r²SCAN, whose 24.8% of exact exchange is the inverse of r²SCAN's optical permittivity. Each relaxed cell was searched for lower electronic states, with an open shell's net spin held. A strained one starts from the unstrained structure and magnetic order, so another form may come lower under strain. Dipoles come from the stress less the perfect supercell's, averaged over the defect's own symmetry. Charged formation energies have Kumagai and Oba's correction, with r²SCAN's static permittivity and its slope in the strain. Their dipoles take the band edge's own slope, in place of the program's estimated offset.", "known_error": "Against measurements, and as a share of their mean size, HSE06 missed the volumes of 12 dopants in Si, Ge, GaAs and diamond by 20% on average, the pressure shifts of 16 levels in Si, Ge, GaAs and InP by 19%, and the traceless dipoles of 6 defects in Si and diamond by 26%, with every clear sign right. Most of those levels' shifts are largely the band's own. No other host was checked, and so no oxide or nitride.", "definitions": "Strain and stress are positive in tension. The conventional cell's a lies along x and its b in the plane of x and y, and tensors are listed as xx, yy, zz, yz, xz and xy. The elastic dipole is minus the formation energy's slope in the strain, with the atoms' chemical potentials fixed. The relaxation volume is that energy's slope in the pressure, where 1 Å³ is 6.24 meV/GPa. It's the crystal's change of volume at a fixed number of sites. An atom's listed neighbours are only its nearest, and may leave out bonds that are over about a tenth longer. So these volumes and the series leave out the new site that a vacancy's atom may take elsewhere, which its formation volume and enthalpy would include. A charged defect's values depend on where its electrons go, and have the Fermi level tied to the valence band's top unless they name the conduction band. Where a strain splits either edge, dipoles and slopes take its mean, while the series takes the highest valence state and the lowest conduction one. Under biaxial strain the crystal is a film on the named plane with a free face, and under uniaxial stress a bar along the named direction with free sides, both by linear elasticity. Slopes are for the printed orientation under each equivalent plane or direction. The series takes at each sign the one that lowers the energy most, as if the defect could turn. The values hold only for the printed form and its copies under the host's symmetry. Any form on an unlike site or along an unlike bond wasn't strained, though it can lie close in energy and have slopes of the other sign.", "notes": ["By the search it can also take the charge -6, -5, -4, -2, -1, 0, +2 and +3, at which it wasn't strained.", "All the methods share a supercell and k-point that needn't have the host's symmetry. Where an unpaired electron has nearly equal orbitals to choose from, that can pick one or turn the dipole."], "host_crystal": {"space_group": "P6_3/m", "a_b_c_Å": {"HSE06": [7.598, 7.598, 2.903], "DD-r²SCAN": [7.566, 7.566, 2.892], "r²SCAN": [7.605, 7.605, 2.906]}, "volume_per_atom_Å3": {"HSE06": 10.36, "DD-r²SCAN": 10.24, "r²SCAN": 10.4}, "bulk_modulus_GPa": {"HSE06": 257, "DD-r²SCAN": 269, "r²SCAN": 254}, "elastic_constants_in_HSE06_GPa": {"C11": 439, "C12": 199, "C13": 116, "C33": 571, "C44": 109, "C66": 120}, "band_gap_eV": {"HSE06": 5.78, "DD-r²SCAN": 7.01, "r²SCAN": 4.99}, "gap_under_pressure_meV_per_GPa": {"HSE06": 13.8, "DD-r²SCAN": 14.1, "r²SCAN": 14.4}, "dipole_to_add_per_unit_charge_for_the_conduction_band_in_HSE06_eV": [-4.3, -4.3, 21.1, 0.0, 0.0, 0.0]}, "states": [{"charge": -3, "net_spin_μB": 1, "structure_in_HSE06": {"point_group_within_0.04_Å": "m", "in_words": "One O lies between the sites, with 1 N at 1.32 Å. A site of Si, which in the perfect crystal has 4 neighbours at a mean 1.73 Å, is empty, with 4 N at 1.84 to 1.96 Å from its middle. The host's other largest moves are N by 0.30 Å. The largest moments, in μB, are 0.57 on O and 0.26 on N.", "nearest_atoms_Å": ["O 0.62 0.71 0.00", "N -0.61 1.16 0.00", "N -2.33 -1.41 0.00", "N 0.21 -1.40 1.63", "N 0.21 -1.40 -1.63"]}, "Bader_charges_and_volumes_in_HSE06": "O -0.46 e and 12.9 Å³; the perfect host's N -2.39 e and 15.7 Å³; the perfect host's Si +3.19 e and 3.2 Å³", "elastic_dipole_eV": {"HSE06": [13.3, 8.0, 18.4, 0.0, 0.0, -2.0], "DD-r²SCAN": [13.4, 8.4, 18.7, 0.0, 0.0, -2.0], "r²SCAN": [12.7, 7.8, 17.5, 0.0, 0.0, -2.1]}, "relaxation_volume_Å3": {"HSE06": 8.2, "DD-r²SCAN": 7.9, "r²SCAN": 7.9}, "relaxation_volume_with_the_Fermi_level_at_the_conduction_band_Å3": {"HSE06": 1.5, "DD-r²SCAN": 1.2, "r²SCAN": 0.9}, "slopes_of_the_formation_energy": {"meV_per_%_of_biaxial_strain": {"(0 0 1)": {"HSE06": -138, "DD-r²SCAN": -142, "r²SCAN": -135}}, "meV_per_%_of_strain_under_uniaxial_stress": {"[1 0 0]": {"HSE06": -78, "DD-r²SCAN": -77, "r²SCAN": -74}, "[1 1 0]": {"HSE06": 3, "DD-r²SCAN": 1, "r²SCAN": 4}, "[0 1 0]": {"HSE06": -45, "DD-r²SCAN": -48, "r²SCAN": -47}}}}], "agreement_of_the_methods": "Each of the defect's volumes and slopes has 3 methods. Of the 5 that aren't close to zero, they agree on every sign, and their range is a median 5% of the largest size.", "series_in_HSE06": {"hydrostatic_pressure": {"volume_change_%": [-1.5, 0.0, 1.5], "pressure_GPa": [3.96, 0.0, -3.74], "band_gap_eV": [5.837, 5.784, 5.731], "charge_-3": {"change_in_formation_energy_meV": [179, 0, -205], "mean_distance_from_O_to_its_1_nearest_N_Å": [1.316, 1.316, 1.315], "mean_distance_from_an_empty_site_of_Si_to_its_neighbours_Å": [1.879, 1.909, 1.939]}}, "biaxial_strain_on_(0 0 1)": {"strain_%": [-2.0, -1.0, 0.0, 1.0, 2.0], "stress_GPa": [-12.24, -6.02, 0.0, 5.8, 11.34], "volume_change_per_unit_strain": 1.59, "band_gap_eV": [5.433, 5.61, 5.784, 5.918, 5.763], "rise_of_the_valence_top_beyond_its_mean_slope_meV": [2, 1, 0, 1, 4], "charge_-3": {"change_in_formation_energy_meV": [150, 106, 0, -164, -389], "mean_distance_from_O_to_its_1_nearest_N_Å": [1.313, 1.315, 1.316, 1.317, 1.318], "mean_distance_from_an_empty_site_of_Si_to_its_neighbours_Å": [1.843, 1.876, 1.909, 1.943, 1.978]}}, "uniaxial_stress_along_[1 0 0]_unless_another_is_named": {"strain_%": [-1.0, 0.0, 1.0], "stress_GPa": [-3.38, 0.0, 3.43], "volume_change_per_unit_strain": 0.46, "band_gap_eV": [5.732, 5.784, 5.831], "charge_-3": {"direction": ["[1 1 0]", null, "[1 0 0]"], "change_in_formation_energy_meV": [-16, 0, -91], "mean_distance_from_O_to_its_1_nearest_N_Å": [1.316, 1.316, 1.316], "mean_distance_from_an_empty_site_of_Si_to_its_neighbours_Å": [1.903, 1.909, 1.922]}}}, "run_times": ["HSE06 relaxation and search for lower states of the perfect supercell, in the DFT code (168 atoms): 25 s on one H200.", "HSE06 relaxation and search for lower states, in the DFT code (168 atoms): 26 s on one H200.", "HSE06 relaxations and searches for lower states under strain of the perfect supercell, in the DFT code, 3 runs (168 atoms): 36 to 72 s each on one H200.", "HSE06 relaxations and searches for lower states under strain of the perfect supercell, in the DFT code (168 atoms): 38 s on one H100.", "HSE06 relaxations and searches for lower states under strain, in the DFT code (168 atoms): 134 s on one H200.", "DD-r²SCAN relaxation and search for lower states of the perfect supercell, in the DFT code (168 atoms): 33 s on one H100.", "DD-r²SCAN relaxation and search for lower states, in the DFT code (168 atoms): 32 s on one H200.", "r²SCAN relaxation and search for lower states of the perfect supercell, in the DFT code (168 atoms): 95 s on 8 vCPUs (AMD EPYC).", "r²SCAN relaxation and search for lower states, in the DFT code (168 atoms): 219 s on 8 vCPUs (AMD EPYC)."]}